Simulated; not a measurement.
{"material": "I4/mmm Pt₂Si(101) on C2/c SrSiO₃(11-1)", "family": "metals on semiconductors and insulators", "design": {"substrate": "SrSiO3", "film": "Pt2Si", "fit": 1}, "method": "One abrupt interface between two stoichiometric slabs in vacuum, at 0 K, with the film strained to the substrate. Indices are on the axes of each space group's standard setting. Each crystal was relaxed beforehand in r²SCAN+rVV10 in VASP. The learned potential PET-MAD ranked its faces and endings, and with D3 chose the arrangement, and but for magnetic metals and some other magnets set the film's thinning and inner displacements and each slab's far face, which DFT holds as they are. r²SCAN+rVV10 in our DFT code (PAW, 480 eV, dipole correction) relaxed up to 6 Å on each side of the interface, and the same atoms of each slab alone, for up to three pairs of endings. The values are those of the pair with the highest work of separation less the cost of its two cuts, which is the potential's less what the bare slabs gain in DFT. Band edges are those of the unstrained bulk crystals in HSE06, plus any spin–orbit shift from r²SCAN in VASP, lined up by the atoms' potentials in each slab's middle, and followed to the interface along any field there.", "check_against_measurements": {"summary": "The barriers were compared with published measurements on 249 pairs, whatever face was measured and with a pair's two barriers related by its measured gap, and were 0.45 eV off for electrons and 0.53 for holes (root mean square), with the largest misses on wide gaps. Their differences between two substrates under one metal beat predicting none, though for electrons only narrowly without the gaps of over 5 eV, but those between two metals on one substrate didn't: they were 0.44 eV off against 0.38, though 70% of those measured at 0.2 eV or more had the right sign. The works were compared with those of 62 pairs, mostly from liquid drops on ceramics or glass and then raised by 28% (the median by which the solid metals' calculated surface energies exceed their liquids' measured surface tensions), and were 0.76 J/m² too high on average, most of all on nitrides, SiC and diamond, and their differences were worse than predicting none (1.04 against 0.54 J/m²). The dipole is unchecked. Where two metals' barriers were calculated to differ by 0.65 eV or more, the measured difference was typically a third of that, so a ranking of metals is the calculation's, and may not hold in real contacts. The 25 electron barriers that were calculated at 0.6 eV or less, with 1.5 eV or more for holes, were 0.5 eV too low on average. About a fifth of the library was added after this comparison: most of its magnets, ordered alloys and semimetals, every crystal of over 24 atoms, and those with Pr, Nd or a noble gas. Eleven electron barriers with those metals, seven of them Cr's, were then 0.77 eV off, or 0.43 without Cr on BN, which was 2.2 eV too low. Three more were stopped unfinished.", "properties": {"electron barrier": {"bar": "missed, with an error in a change of substrate of 0.63 eV, against a bar of 0.40 and 1.31 for predicting no change", "least_change_taken_as_resolved": "0.65 eV"}, "hole barrier": {"bar": "missed, with an error in a change of substrate of 0.80 eV, against a bar of 0.40 and 1.71 for predicting no change", "least_change_taken_as_resolved": "0.8 eV"}}, "failed": {"a barrier's change between two metals on one substrate": "an error of 0.44 eV, against a bar of 0.40 and 0.38 for predicting no change", "work of separation": "an error in a change of 1.04 J/m², against a bar of 0.45 and 0.54 for predicting no change"}}, "known_limit": "Against measurements of liquid metals on crystals with a gap, this method's works of separation did worse than predicting no change. They are those of ideal, clean faces, and can be many times the measured ones, above all on diamond, SiC and nitrides.", "warnings": ["Only those faces of SrSiO₃ that have small cells were tried, so it may have one of lower energy.", "Nothing tests how far the two crystals would react in time, or whether this interface could be grown. Other faces, endings or oxygen contents can give very different values."], "caution": "Some of these results are doubtful; see the notes after them.", "substrate": {"formula": "SrSiO3", "space_group": "C2/c", "lattice_lengths_A": [12.29, 7.119, 10.878], "face": "(11-1)", "cells_in_the_ending": 1, "outer_planes_before_relaxing": "O, SiO₂ at 1.2 Å, Sr₂ at 1.6 Å, O₂ at 2.0 Å (the cut goes through a plane of SrSiO₃, and leaves it partly filled, with SrSiO₂)", "on_the_relaxed_bare_face": "each element's outermost atom lies at a depth of 0.0 Å for O, 0.9 Å for Si and 1.5 Å for Sr", "hse06_gap_eV": 6.46, "r2scan_rvv10_gap_without_spin_orbit_coupling_eV": 5.24, "spin_orbit_coupling_included": true, "bare_ionisation_energy_eV": 8.0, "bare_electron_affinity_eV": 1.54}, "film": {"formula": "Pt2Si", "space_group": "I4/mmm", "lattice_lengths_A": [3.938, 3.938, 5.954], "face": "(101)", "cells_in_the_ending": 1, "outer_planes_before_relaxing": "Pt, Si at 0.8 Å, Pt at 1.6 Å", "on_the_relaxed_bare_face": "each element's outermost atom lies at a depth of 0.0 Å for Pt and 0.5 Å for Si", "note": "The lattice lengths are the unstrained crystal's, and the bare levels the strained film's.", "bare_work_function_eV": 5.03}, "fit": "11 cells of Pt₂Si(101) on 2 of SrSiO₃(11-1), with [1-2-1] along [112], in 155.4 Å² and 372 atoms; the film is strained by +2.9% and −2.4% in the plane and +0.0% along its normal", "values": {"electron_barrier_eV": 2.76, "hole_barrier_eV": 3.7, "work_of_separation_J_per_m2": 0.63, "shortest_distance_across_A": 1.69, "interface_dipole_eV": 0.73}, "standard_errors": {}, "definitions": {"electron_barrier_eV": "The substrate's conduction edge less the Fermi level.", "hole_barrier_eV": "The Fermi level less the substrate's valence edge.", "work_of_separation_J_per_m2": "The energy to part the interface into two relaxed slabs, with the film still strained.", "shortest_distance_across_A": "The shortest distance between an atom of the substrate and one of the film.", "interface_dipole_eV": "How far joining raises the film's levels against the substrate's, from where a common vacuum level puts them."}, "search": ["the learned potential PET-MAD, with D3's dispersion, relaxed 32 placings, and has a work of separation of 0.75 J/m² for this one", "SrSiO₃ ends, before relaxing and in one cell of its face, in O, SiO₂ at 1.2 Å, Sr₂ at 1.6 Å, O₂ at 2.0 Å (the cut goes through a plane of SrSiO₃, and leaves it partly filled, with SrSiO₂)", "Pt₂Si ends, before relaxing and in one cell of its face, in Pt, Si at 0.8 Å, Pt at 1.6 Å"], "other_endings": [], "bonding": "shortest distance across 1.69 Å (Si–O, the film's atom first); contacts within 1.17 times their covalent radii and 0.7 Å of both atoms' shortest: Si–O 1.3 per nm² at 1.69–1.76 Å, Pt–O 0.6 per nm² at 2.21 Å, Pt–Sr 2.6 per nm² at 3.24–3.65 Å, Si–Sr 0.6 per nm² at 3.55 Å", "structure": {"cell_A": [[-0.082, 10.942, 0.0], [-14.203, 0.0, 0.0], [0.0, 0.0, 50.4]], "symbols": "O O Si O Sr Sr O O O Si O Si O O Sr Sr O O Si O Si O O O Sr Sr O O Si O O Si O O Sr Sr O O O Si O Si O O Sr Sr O O Si O Si O O O Sr Sr O O Si O O Si O O Sr Sr O O O Si O Si O O Sr Sr O O Si O Si O O O Sr Sr O O Si O O Si O O Sr Sr O O O Si O Si O O Sr Sr O O Si O Si O O O Sr Sr O Si O O O O Si O Sr Sr O O O Si O Si O O Sr Sr O O Si O Si O O O Sr Sr O O Si O O Si O O Sr Sr O O O Si O Si O O Sr Sr O O Si O Si O O O Sr Sr O O Si O O Si O O Sr Sr O O O Si O Si O O Sr Sr O O Si O Si O O O Sr Sr O O Si O O Si O O Sr Sr O O O Si O Si O O Sr Sr O O Si O Si O O O Sr Sr O Si O O Pt Si Pt Pt Si Pt Pt Si Pt Pt Si Pt Pt Si Pt Pt Si Pt Pt Si Pt Pt Si Pt Pt Si Pt Pt Si Pt Pt Si Pt Pt Si Pt Pt Si Pt Pt Si Pt Pt Si Pt Pt Si Pt Pt Si Pt Pt Si Pt Pt Si Pt Pt Si Pt Pt Si Pt Pt Si Pt Pt Si Pt Pt Si Pt Pt Si Pt Pt Si Pt Pt Si Pt Pt Si Pt Pt Si Pt Pt Si Pt Pt Si Pt Pt Si Pt Pt Si Pt Pt Si Pt Pt Si Pt Pt Si Pt Pt Si Pt Pt Si Pt Pt Si Pt Pt Si Pt Pt Si Pt Pt Si Pt Pt Si Pt Pt Si Pt", "substrate_atoms": 240, "positions_from_the_learned_potential_A": [[-4.24, 5.19, 7.06], [-3.96, 7.92, 7.97], [-3.71, 6.34, 7.99], [-2.04, 6.26, 8.23], [-1.71, 8.81, 8.59], [-5.35, 3.68, 8.54], [-6.59, 9.97, 8.83], [-0.29, 4.49, 9.2], [-4.38, 5.9, 9.51], [-1.09, 5.82, 9.5], [-6.32, 1.71, 9.73], [-6.74, 0.18, 9.88], [-0.4, 7.19, 10.0], [-1.32, 0.22, 10.12], [-5.26, 8.24, 10.18], [-1.59, 2.8, 10.51], [-2.1, 5.37, 10.75], [-3.01, 9.21, 10.77], [-3.75, 5.26, 10.9], [-4.05, 3.68, 10.83], [-2.35, 10.55, 11.35], [-6.17, 10.63, 11.35], [-3.04, 0.87, 11.91], [-4.14, 6.24, 12.08], [-5.16, 1.97, 12.26], [-1.71, 7.4, 12.39], [-1.32, 10.07, 12.57], [-0.55, 2.96, 12.62], [-6.76, 10.01, 12.78], [-6.38, 8.47, 12.85], [-0.61, 5.61, 13.64], [-0.23, 4.06, 13.71], [-6.35, 0.15, 13.92], [-5.67, 4.02, 13.93], [-5.28, 6.66, 14.14], [-1.75, 1.15, 14.24], [-2.85, 7.72, 14.53], [-3.9, 2.25, 14.65], [-0.87, 3.5, 15.15], [-4.66, 3.55, 15.18], [-2.89, 10.34, 15.58], [-3.23, 8.79, 15.64], [-3.96, 4.88, 15.72], [-4.89, 8.69, 15.83], [-1.73, 5.86, 16.11], [-5.24, 0.39, 16.11], [-5.68, 3.02, 16.39], [-6.6, 6.83, 16.51], [-0.23, 2.93, 16.58], [-0.58, 1.38, 16.64], [-5.91, 8.16, 17.05], [-2.6, 8.21, 17.07], [-6.67, 9.46, 17.57], [-0.62, 4.0, 17.7], [-1.71, 10.57, 17.99], [-5.28, 5.06, 18.08], [-4.89, 7.7, 18.29], [-4.14, 0.62, 18.31], [-3.23, 7.65, 18.51], [-2.85, 6.1, 18.58], [-4.18, 3.27, 19.34], [-3.8, 1.72, 19.41], [-2.9, 8.75, 19.62], [-2.14, 1.67, 19.63], [-1.75, 4.31, 19.84], [-5.4, 9.75, 19.94], [-6.41, 5.37, 20.23], [-0.45, 10.85, 20.35], [-4.44, 1.16, 20.85], [-1.12, 1.21, 20.87], [-6.45, 8.0, 21.28], [-6.8, 6.44, 21.34], [-0.43, 2.54, 21.41], [-1.35, 6.35, 21.53], [-5.3, 3.51, 21.81], [-1.79, 8.99, 21.81], [-2.14, 0.68, 22.09], [-3.07, 4.49, 22.21], [-3.8, 0.58, 22.28], [-4.23, 9.97, 22.34], [-2.37, 5.82, 22.75], [-6.16, 5.87, 22.77], [-3.13, 7.12, 23.27], [-4.19, 1.66, 23.39], [-5.28, 8.22, 23.68], [-1.75, 2.71, 23.78], [-1.36, 5.35, 23.99], [-0.68, 9.22, 24.0], [-6.8, 5.31, 24.21], [-6.42, 3.76, 24.28], [-0.64, 0.9, 25.07], [-0.34, 10.3, 25.13], [-6.48, 6.41, 25.31], [-5.79, 10.23, 25.33], [-5.3, 1.97, 25.56], [-1.88, 7.4, 25.65], [-2.72, 3.13, 26.04], [-4.04, 8.45, 26.05], [-0.94, 9.68, 26.56], [-4.77, 9.78, 26.56], [-2.95, 5.73, 27.17], [-3.2, 4.15, 27.16], [-3.99, 0.18, 27.02], [-4.85, 3.96, 27.26], [-1.73, 1.1, 27.54], [-5.43, 6.59, 27.4], [-5.74, 9.25, 27.83], [-6.6, 2.15, 27.99], [-0.29, 9.22, 28.04], [-0.67, 7.67, 28.17], [-5.93, 3.52, 28.48], [-2.62, 3.66, 28.66], [-6.72, 4.86, 28.74], [-0.59, 10.37, 29.07], [-1.56, 5.91, 29.51], [-5.47, 0.38, 29.5], [-4.97, 3.13, 29.78], [-3.37, 2.75, 29.81], [-3.15, 1.22, 29.57], [-2.69, 3.32, 31.19], [-11.34, 5.19, 7.06], [-11.06, 7.92, 7.97], [-10.81, 6.34, 7.99], [-9.14, 6.26, 8.23], [-8.81, 8.81, 8.59], [-12.45, 3.68, 8.54], [-13.69, 9.97, 8.83], [-7.39, 4.49, 9.2], [-11.48, 5.9, 9.51], [-8.19, 5.82, 9.5], [-13.43, 1.71, 9.73], [-13.84, 0.18, 9.88], [-7.5, 7.19, 10.0], [-8.42, 0.22, 10.12], [-12.36, 8.24, 10.18], [-8.7, 2.8, 10.51], [-9.2, 5.37, 10.75], [-10.11, 9.21, 10.77], [-10.86, 5.26, 10.9], [-11.15, 3.68, 10.83], [-9.45, 10.55, 11.35], [-13.27, 10.63, 11.35], [-10.14, 0.87, 11.91], [-11.24, 6.24, 12.08], [-12.26, 1.97, 12.26], [-8.81, 7.4, 12.39], [-8.43, 10.07, 12.57], [-7.65, 2.96, 12.62], [-13.86, 10.01, 12.78], [-13.49, 8.47, 12.85], [-7.71, 5.61, 13.64], [-7.33, 4.06, 13.71], [-13.45, 0.15, 13.92], [-12.77, 4.02, 13.93], [-12.38, 6.66, 14.14], [-8.85, 1.15, 14.24], [-9.95, 7.72, 14.53], [-11.0, 2.25, 14.65], [-7.97, 3.5, 15.15], [-11.76, 3.55, 15.18], [-9.99, 10.34, 15.58], [-10.33, 8.79, 15.64], [-11.06, 4.88, 15.72], [-11.99, 8.69, 15.83], [-8.83, 5.86, 16.11], [-12.34, 0.39, 16.11], [-12.78, 3.02, 16.39], [-13.7, 6.83, 16.51], [-7.33, 2.93, 16.58], [-7.68, 1.38, 16.64], [-13.01, 8.16, 17.05], [-9.7, 8.21, 17.07], [-13.77, 9.46, 17.57], [-7.72, 4.0, 17.7], [-8.81, 10.57, 17.99], [-12.38, 5.06, 18.08], [-11.99, 7.7, 18.29], [-11.24, 0.62, 18.31], [-10.34, 7.65, 18.51], [-9.95, 6.1, 18.58], [-11.28, 3.27, 19.34], [-10.9, 1.72, 19.41], [-10.0, 8.75, 19.62], [-9.24, 1.67, 19.63], [-8.85, 4.31, 19.84], [-12.5, 9.75, 19.94], [-13.52, 5.37, 20.23], [-7.55, 10.85, 20.35], [-11.54, 1.16, 20.85], [-8.22, 1.21, 20.87], [-13.56, 8.0, 21.28], [-13.9, 6.44, 21.34], [-7.53, 2.54, 21.41], [-8.46, 6.35, 21.53], [-12.4, 3.51, 21.81], [-8.89, 8.99, 21.81], [-9.25, 0.68, 22.09], [-10.17, 4.49, 22.21], [-10.9, 0.58, 22.28], [-11.33, 9.97, 22.34], [-9.48, 5.82, 22.75], [-13.27, 5.87, 22.77], [-10.23, 7.12, 23.27], [-11.29, 1.66, 23.39], [-12.38, 8.22, 23.68], [-8.85, 2.71, 23.78], [-8.46, 5.35, 23.99], [-7.79, 9.22, 24.0], [-13.91, 5.31, 24.21], [-13.52, 3.76, 24.28], [-7.73, 0.92, 25.08], [-7.44, 10.31, 25.12], [-13.59, 6.41, 25.31], [-12.89, 10.25, 25.36], [-12.41, 1.97, 25.53], [-8.99, 7.42, 25.62], [-10.01, 3.18, 25.8], [-11.1, 8.51, 26.06], [-8.06, 9.72, 26.55], [-11.86, 9.8, 26.6], [-10.08, 5.73, 27.1], [-10.39, 4.15, 26.99], [-11.13, 0.2, 27.13], [-12.03, 4.03, 27.17], [-8.86, 1.1, 27.61], [-12.54, 6.62, 27.41], [-12.82, 9.21, 27.84], [-13.72, 2.19, 27.97], [-7.41, 9.2, 28.0], [-7.75, 7.65, 28.07], [-13.04, 3.56, 28.43], [-9.71, 3.48, 28.34], [-13.83, 4.89, 28.76], [-7.77, 10.29, 29.08], [-8.69, 5.9, 29.36], [-12.52, 0.5, 29.58], [-12.0, 3.16, 29.66], [-10.38, 2.93, 29.75], [-10.1, 1.39, 29.86], [-9.73, 4.09, 30.71], [-7.5, 5.93, 43.34], [-5.32, 5.26, 42.88], [-7.07, 3.61, 41.9], [-5.42, 5.29, 40.34], [-7.11, 3.65, 39.5], [-7.53, 5.98, 38.7], [-7.02, 3.75, 37.06], [-7.46, 6.08, 36.27], [-5.28, 5.44, 35.44], [-7.48, 6.21, 33.91], [-7.94, 8.49, 32.84], [-7.18, 3.86, 32.67], [-4.9, 2.95, 43.34], [-2.72, 2.28, 42.88], [-4.47, 0.63, 41.9], [-2.81, 2.31, 40.34], [-4.5, 0.67, 39.5], [-4.93, 3.0, 38.7], [-4.42, 0.77, 37.06], [-4.83, 3.11, 36.23], [-2.66, 2.44, 35.43], [-4.8, 3.22, 33.81], [-5.44, 5.49, 32.88], [-4.48, 0.83, 32.54], [-6.24, 9.91, 43.34], [-4.06, 9.24, 42.88], [-5.81, 7.59, 41.9], [-4.15, 9.27, 40.34], [-5.84, 7.63, 39.5], [-6.27, 9.96, 38.7], [-5.76, 7.73, 37.06], [-6.2, 10.08, 36.25], [-4.03, 9.43, 35.42], [-6.26, 10.09, 33.86], [-6.66, 1.54, 32.88], [-5.78, 7.81, 32.35], [-1.03, 3.94, 43.34], [-13.06, 3.27, 42.88], [-0.6, 1.62, 41.9], [-13.15, 3.3, 40.34], [-0.64, 1.66, 39.5], [-1.06, 3.99, 38.7], [-0.55, 1.76, 37.06], [-0.97, 4.08, 36.25], [-13.01, 3.44, 35.39], [-1.08, 4.15, 33.84], [-1.46, 6.55, 32.95], [-0.51, 1.77, 32.5], [-2.38, 10.9, 43.34], [-0.2, 10.24, 42.88], [-1.95, 8.58, 41.9], [-0.29, 10.27, 40.34], [-1.98, 8.62, 39.5], [-2.32, 0.01, 38.7], [-1.89, 8.73, 37.06], [-2.25, 0.12, 36.25], [-0.19, 10.36, 35.47], [-2.25, 0.13, 33.84], [-2.73, 2.51, 32.77], [-1.94, 8.77, 32.31], [-3.64, 6.92, 43.34], [-1.46, 6.26, 42.88], [-3.21, 4.6, 41.9], [-1.55, 6.29, 40.34], [-3.24, 4.65, 39.5], [-3.67, 6.98, 38.7], [-3.16, 4.75, 37.06], [-3.59, 7.09, 36.27], [-1.41, 6.43, 35.44], [-3.63, 7.17, 33.89], [-4.1, 9.46, 32.88], [-3.22, 5.08, 32.39], [-11.37, 4.94, 43.34], [-9.19, 4.27, 42.88], [-10.94, 2.62, 41.9], [-9.28, 4.3, 40.34], [-10.97, 2.66, 39.5], [-11.4, 4.99, 38.7], [-10.89, 2.76, 37.06], [-11.31, 5.08, 36.22], [-9.13, 4.44, 35.42], [-11.32, 5.14, 33.81], [-11.81, 7.43, 32.85], [-11.06, 2.68, 32.74], [-12.63, 0.96, 43.34], [-10.45, 0.29, 42.88], [-12.28, 9.58, 41.9], [-10.54, 0.32, 40.34], [-12.32, 9.62, 39.5], [-12.66, 1.01, 38.7], [-12.23, 9.72, 37.06], [-12.58, 1.1, 36.29], [-10.41, 0.43, 35.47], [-12.66, 0.98, 33.97], [-13.19, 3.56, 32.82], [-12.24, 9.74, 32.39], [-13.98, 7.92, 43.34], [-11.79, 7.25, 42.88], [-13.55, 5.6, 41.9], [-11.89, 7.28, 40.34], [-13.58, 5.64, 39.5], [-14.0, 7.97, 38.7], [-13.49, 5.74, 37.06], [-13.91, 8.06, 36.26], [-11.73, 7.42, 35.4], [-13.95, 8.12, 33.85], [-0.24, 10.37, 32.85], [-13.55, 5.83, 32.37], [-8.77, 1.95, 43.34], [-6.58, 1.28, 42.88], [-8.42, 10.57, 41.9], [-6.68, 1.31, 40.34], [-8.45, 10.61, 39.5], [-8.79, 2.0, 38.7], [-8.36, 10.71, 37.06], [-8.7, 2.11, 36.26], [-6.51, 1.48, 35.42], [-8.77, 2.07, 33.89], [-9.42, 4.4, 32.33], [-8.35, 10.79, 32.26], [-10.11, 8.91, 43.34], [-7.93, 8.25, 42.88], [-9.68, 6.59, 41.9], [-8.02, 8.28, 40.34], [-9.71, 6.64, 39.5], [-10.14, 8.97, 38.7], [-9.63, 6.74, 37.06], [-10.06, 9.06, 36.25], [-7.89, 8.44, 35.45], [-10.04, 9.13, 33.84], [-10.46, 0.4, 32.91], [-9.6, 6.79, 32.46]], "relaxed_positions_A": [[-4.24, 5.19, 7.06], [-3.96, 7.92, 7.97], [-3.71, 6.34, 7.99], [-2.04, 6.26, 8.23], [-1.71, 8.81, 8.59], [-5.35, 3.68, 8.54], [-6.59, 9.97, 8.83], [-0.29, 4.49, 9.2], [-4.38, 5.9, 9.51], [-1.09, 5.82, 9.5], [-6.32, 1.71, 9.73], [-6.74, 0.18, 9.88], [-0.4, 7.19, 10.0], [-1.32, 0.22, 10.12], [-5.26, 8.24, 10.18], [-1.59, 2.8, 10.51], [-2.1, 5.37, 10.75], [-3.01, 9.21, 10.77], [-3.75, 5.26, 10.9], [-4.05, 3.68, 10.83], [-2.35, 10.55, 11.35], [-6.17, 10.63, 11.35], [-3.04, 0.87, 11.91], [-4.14, 6.24, 12.08], [-5.16, 1.97, 12.26], [-1.71, 7.4, 12.39], [-1.32, 10.07, 12.57], [-0.55, 2.96, 12.62], [-6.76, 10.01, 12.78], [-6.38, 8.47, 12.85], [-0.61, 5.61, 13.64], [-0.23, 4.06, 13.71], [-6.35, 0.15, 13.92], [-5.67, 4.02, 13.93], [-5.28, 6.66, 14.14], [-1.75, 1.15, 14.24], [-2.85, 7.72, 14.53], [-3.9, 2.25, 14.65], [-0.87, 3.5, 15.15], [-4.66, 3.55, 15.18], [-2.89, 10.34, 15.58], [-3.23, 8.79, 15.64], [-3.96, 4.88, 15.72], [-4.89, 8.69, 15.83], [-1.73, 5.86, 16.11], [-5.24, 0.39, 16.11], [-5.68, 3.02, 16.39], [-6.6, 6.83, 16.51], [-0.23, 2.93, 16.58], [-0.58, 1.38, 16.64], [-5.91, 8.16, 17.05], [-2.6, 8.21, 17.07], [-6.67, 9.46, 17.57], [-0.62, 4.0, 17.7], [-1.71, 10.57, 17.99], [-5.28, 5.06, 18.08], [-4.89, 7.7, 18.29], [-4.14, 0.62, 18.31], [-3.23, 7.65, 18.51], [-2.85, 6.1, 18.58], [-4.18, 3.27, 19.34], [-3.8, 1.72, 19.41], [-2.9, 8.75, 19.62], [-2.14, 1.67, 19.63], [-1.75, 4.31, 19.84], [-5.4, 9.75, 19.94], [-6.41, 5.37, 20.23], [-0.45, 10.85, 20.35], [-4.44, 1.16, 20.85], [-1.12, 1.21, 20.87], [-6.45, 8.0, 21.28], [-6.8, 6.44, 21.34], [-0.43, 2.54, 21.41], [-1.35, 6.35, 21.53], [-5.3, 3.51, 21.81], [-1.79, 8.99, 21.81], [-2.14, 0.68, 22.09], [-3.07, 4.49, 22.21], [-3.8, 0.58, 22.28], [-4.23, 9.97, 22.34], [-2.37, 5.82, 22.75], [-6.16, 5.87, 22.77], [-3.13, 7.12, 23.27], [-4.19, 1.66, 23.39], [-5.28, 8.22, 23.68], [-1.75, 2.71, 23.78], [-1.36, 5.35, 23.99], [-0.68, 9.22, 24.0], [-6.8, 5.31, 24.21], [-6.42, 3.76, 24.28], [-0.64, 0.91, 25.05], [-0.34, 10.31, 25.12], [-6.46, 6.41, 25.31], [-5.79, 10.24, 25.3], [-5.3, 1.97, 25.56], [-1.87, 7.41, 25.66], [-2.72, 3.14, 26.02], [-4.03, 8.46, 26.02], [-0.94, 9.7, 26.55], [-4.75, 9.79, 26.53], [-2.95, 5.74, 27.16], [-3.21, 4.16, 27.14], [-3.96, 0.19, 26.97], [-4.86, 3.97, 27.22], [-1.73, 1.11, 27.56], [-5.41, 6.62, 27.42], [-5.74, 9.28, 27.8], [-6.61, 2.15, 27.94], [-0.29, 9.23, 28.03], [-0.69, 7.68, 28.15], [-5.95, 3.53, 28.43], [-2.64, 3.66, 28.63], [-6.76, 4.87, 28.68], [-0.59, 10.38, 29.06], [-1.58, 5.91, 29.49], [-5.5, 0.4, 29.5], [-5.0, 3.15, 29.73], [-3.41, 2.76, 29.79], [-3.2, 1.23, 29.55], [-2.75, 3.32, 31.17], [-11.34, 5.19, 7.06], [-11.06, 7.92, 7.97], [-10.81, 6.34, 7.99], [-9.14, 6.26, 8.23], [-8.81, 8.81, 8.59], [-12.45, 3.68, 8.54], [-13.69, 9.97, 8.83], [-7.39, 4.49, 9.2], [-11.48, 5.9, 9.51], [-8.19, 5.82, 9.5], [-13.43, 1.71, 9.73], [-13.84, 0.18, 9.88], [-7.5, 7.19, 10.0], [-8.42, 0.22, 10.12], [-12.36, 8.24, 10.18], [-8.7, 2.8, 10.51], [-9.2, 5.37, 10.75], [-10.11, 9.21, 10.77], [-10.86, 5.26, 10.9], [-11.15, 3.68, 10.83], [-9.45, 10.55, 11.35], [-13.27, 10.63, 11.35], [-10.14, 0.87, 11.91], [-11.24, 6.24, 12.08], [-12.26, 1.97, 12.26], [-8.81, 7.4, 12.39], [-8.43, 10.07, 12.57], [-7.65, 2.96, 12.62], [-13.86, 10.01, 12.78], [-13.49, 8.47, 12.85], [-7.71, 5.61, 13.64], [-7.33, 4.06, 13.71], [-13.45, 0.15, 13.92], [-12.77, 4.02, 13.93], [-12.38, 6.66, 14.14], [-8.85, 1.15, 14.24], [-9.95, 7.72, 14.53], [-11.0, 2.25, 14.65], [-7.97, 3.5, 15.15], [-11.76, 3.55, 15.18], [-9.99, 10.34, 15.58], [-10.33, 8.79, 15.64], [-11.06, 4.88, 15.72], [-11.99, 8.69, 15.83], [-8.83, 5.86, 16.11], [-12.34, 0.39, 16.11], [-12.78, 3.02, 16.39], [-13.7, 6.83, 16.51], [-7.33, 2.93, 16.58], [-7.68, 1.38, 16.64], [-13.01, 8.16, 17.05], [-9.7, 8.21, 17.07], [-13.77, 9.46, 17.57], [-7.72, 4.0, 17.7], [-8.81, 10.57, 17.99], [-12.38, 5.06, 18.08], [-11.99, 7.7, 18.29], [-11.24, 0.62, 18.31], [-10.34, 7.65, 18.51], [-9.95, 6.1, 18.58], [-11.28, 3.27, 19.34], [-10.9, 1.72, 19.41], [-10.0, 8.75, 19.62], [-9.24, 1.67, 19.63], [-8.85, 4.31, 19.84], [-12.5, 9.75, 19.94], [-13.52, 5.37, 20.23], [-7.55, 10.85, 20.35], [-11.54, 1.16, 20.85], [-8.22, 1.21, 20.87], [-13.56, 8.0, 21.28], [-13.9, 6.44, 21.34], [-7.53, 2.54, 21.41], [-8.46, 6.35, 21.53], [-12.4, 3.51, 21.81], [-8.89, 8.99, 21.81], [-9.25, 0.68, 22.09], [-10.17, 4.49, 22.21], [-10.9, 0.58, 22.28], [-11.33, 9.97, 22.34], [-9.48, 5.82, 22.75], [-13.27, 5.87, 22.77], [-10.23, 7.12, 23.27], [-11.29, 1.66, 23.39], [-12.38, 8.22, 23.68], [-8.85, 2.71, 23.78], [-8.46, 5.35, 23.99], [-7.79, 9.22, 24.0], [-13.91, 5.31, 24.21], [-13.52, 3.76, 24.28], [-7.73, 0.93, 25.04], [-7.44, 10.32, 25.1], [-13.58, 6.42, 25.31], [-12.88, 10.25, 25.34], [-12.41, 1.98, 25.54], [-8.97, 7.43, 25.62], [-10.02, 3.19, 25.79], [-11.09, 8.51, 26.03], [-8.07, 9.74, 26.54], [-11.86, 9.8, 26.58], [-10.08, 5.74, 27.07], [-10.39, 4.17, 26.97], [-11.12, 0.2, 27.11], [-12.04, 4.04, 27.15], [-8.87, 1.12, 27.61], [-12.54, 6.63, 27.43], [-12.83, 9.21, 27.81], [-13.7, 2.18, 27.96], [-7.41, 9.22, 27.98], [-7.75, 7.66, 28.03], [-13.05, 3.57, 28.41], [-9.73, 3.5, 28.33], [-13.88, 4.89, 28.7], [-7.78, 10.3, 29.07], [-8.71, 5.92, 29.33], [-12.5, 0.5, 29.55], [-12.01, 3.23, 29.66], [-10.4, 2.95, 29.75], [-10.14, 1.4, 29.81], [-9.68, 4.08, 30.69], [-7.5, 5.91, 43.35], [-5.32, 5.25, 42.89], [-7.07, 3.59, 41.92], [-5.42, 5.28, 40.35], [-7.11, 3.63, 39.52], [-7.53, 5.97, 38.72], [-7.02, 3.73, 37.08], [-7.45, 6.06, 36.27], [-5.27, 5.44, 35.44], [-7.47, 6.21, 33.91], [-7.92, 8.48, 32.89], [-7.16, 3.87, 32.65], [-4.9, 2.93, 43.35], [-2.72, 2.26, 42.89], [-4.47, 0.61, 41.92], [-2.81, 2.29, 40.35], [-4.5, 0.65, 39.52], [-4.93, 2.98, 38.72], [-4.42, 0.75, 37.08], [-4.83, 3.09, 36.24], [-2.67, 2.44, 35.42], [-4.8, 3.22, 33.81], [-5.42, 5.5, 32.93], [-4.46, 0.84, 32.54], [-6.24, 9.89, 43.35], [-4.06, 9.23, 42.89], [-5.81, 7.57, 41.92], [-4.15, 9.25, 40.35], [-5.84, 7.61, 39.52], [-6.27, 9.95, 38.72], [-5.76, 7.71, 37.08], [-6.19, 10.06, 36.27], [-4.03, 9.43, 35.45], [-6.24, 10.09, 33.86], [-6.63, 1.54, 32.95], [-5.75, 7.82, 32.35], [-1.03, 3.92, 43.35], [-13.05, 3.26, 42.89], [-0.6, 1.6, 41.92], [-13.15, 3.29, 40.35], [-0.63, 1.64, 39.52], [-1.06, 3.98, 38.72], [-0.55, 1.75, 37.08], [-0.98, 4.07, 36.24], [-13.02, 3.44, 35.39], [-1.1, 4.18, 33.81], [-1.46, 6.57, 32.98], [-0.52, 1.79, 32.51], [-2.38, 10.89, 43.35], [-0.19, 10.22, 42.89], [-1.95, 8.57, 41.92], [-0.29, 10.25, 40.35], [-1.98, 8.61, 39.52], [-2.32, -0.0, 38.72], [-1.89, 8.71, 37.08], [-2.25, 0.12, 36.26], [-0.19, 10.35, 35.48], [-2.26, 0.15, 33.85], [-2.74, 2.54, 32.75], [-1.91, 8.81, 32.34], [-3.64, 6.91, 43.35], [-1.46, 6.24, 42.89], [-3.21, 4.59, 41.92], [-1.55, 6.27, 40.35], [-3.24, 4.63, 39.52], [-3.67, 6.96, 38.72], [-3.15, 4.73, 37.08], [-3.59, 7.07, 36.28], [-1.41, 6.42, 35.45], [-3.62, 7.21, 33.89], [-4.08, 9.47, 32.94], [-3.22, 5.15, 32.32], [-11.37, 4.92, 43.35], [-9.19, 4.25, 42.89], [-10.94, 2.6, 41.92], [-9.28, 4.28, 40.35], [-10.97, 2.64, 39.52], [-11.4, 4.97, 38.72], [-10.89, 2.74, 37.08], [-11.31, 5.06, 36.23], [-9.14, 4.44, 35.43], [-11.31, 5.15, 33.82], [-11.79, 7.42, 32.88], [-11.07, 2.69, 32.79], [-12.63, 0.94, 43.35], [-10.45, 0.27, 42.89], [-12.28, 9.56, 41.92], [-10.54, 0.3, 40.35], [-12.32, 9.6, 39.52], [-12.66, 0.99, 38.72], [-12.23, 9.7, 37.08], [-12.59, 1.1, 36.3], [-10.41, 0.42, 35.47], [-12.66, 0.98, 33.97], [-13.2, 3.56, 32.87], [-12.23, 9.74, 32.4], [-13.97, 7.9, 43.35], [-11.79, 7.24, 42.89], [-13.54, 5.58, 41.92], [-11.89, 7.26, 40.35], [-13.58, 5.62, 39.52], [-14.0, 7.96, 38.72], [-13.49, 5.72, 37.08], [-13.91, 8.04, 36.26], [-11.74, 7.41, 35.41], [-13.94, 8.13, 33.84], [-0.22, 10.4, 32.92], [-13.54, 5.84, 32.37], [-8.77, 1.93, 43.35], [-6.58, 1.27, 42.89], [-8.42, 10.56, 41.92], [-6.68, 1.3, 40.35], [-8.45, 10.6, 39.52], [-8.79, 1.99, 38.72], [-8.36, 10.7, 37.08], [-8.7, 2.1, 36.28], [-6.52, 1.46, 35.44], [-8.76, 2.1, 33.91], [-9.42, 4.38, 32.34], [-8.35, 10.79, 32.33], [-10.11, 8.9, 43.35], [-7.93, 8.23, 42.89], [-9.68, 6.58, 41.92], [-8.02, 8.26, 40.35], [-9.71, 6.62, 39.52], [-10.14, 8.95, 38.72], [-9.63, 6.72, 37.08], [-10.05, 9.04, 36.26], [-7.88, 8.43, 35.45], [-10.04, 9.11, 33.83], [-10.45, 0.41, 32.96], [-9.58, 6.78, 32.45]], "largest_force_eV_per_A": 0.043}, "notes_on_the_results": {"warnings": ["SrSiO₃'s bare levels, and so the dipole, are those of its partly filled plane, and may be far from a real surface's. So may the line-up, where the crystals hardly bond."]}, "run_times": ["structure search with the learned potential PET-MAD and D3 (372 atoms): 1,028 s on 16 vCPUs (Intel Xeon).", "r²SCAN+rVV10 potentials and edges of a bulk crystal in our DFT code (30 atoms): 16 s on 16 vCPUs (AMD EPYC).", "HSE06 band edges of a bulk crystal in our DFT code (30 atoms): 9 s on 60 vCPUs (AMD EPYC).", "r²SCAN+rVV10 relaxation of a slab in our DFT code, 3 runs (132 to 372 atoms): 219 to 3,646 s each on 16 vCPUs (Intel Xeon).", "r²SCAN+rVV10 single point of a slab in our DFT code (372 atoms): 814 s on 60 vCPUs (Intel Xeon).", "r²SCAN+rVV10 single point of a slab in our DFT code, 2 runs (132 to 240 atoms): 160 to 270 s each on 16 vCPUs (AMD EPYC, Intel Xeon)."]}